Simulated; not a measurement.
{"material": "Pm-3m Fe₄N(110) on P-4m2 HgCdTe₂(100) [zincblende (110)]", "family": "metals on semiconductors and insulators", "design": {"substrate": "HgCdTe2", "film": "Fe4N", "fit": 1}, "method": "One abrupt interface between two stoichiometric slabs in vacuum, at 0 K, with the film strained to the substrate. Indices are on the axes of each space group's standard setting. Each crystal was relaxed beforehand in r²SCAN+rVV10 in VASP. The learned potential PET-MAD ranked its faces and endings, and with D3 chose the arrangement, and but for magnetic metals and some other magnets set the film's thinning and inner displacements and each slab's far face, which DFT holds as they are. r²SCAN+rVV10 in our DFT code (PAW, 480 eV, dipole correction) relaxed up to 6 Å on each side of the interface, and the same atoms of each slab alone, for up to three pairs of endings. The values are those of the pair with the highest work of separation less the cost of its two cuts, which is the potential's less what the bare slabs gain in DFT. Band edges are those of the unstrained bulk crystals in HSE06, plus any spin–orbit shift from r²SCAN in VASP, lined up by the atoms' potentials in each slab's middle, and followed to the interface along any field there.", "check_against_measurements": {"summary": "The barriers were compared with published measurements on 249 pairs, whatever face was measured and with a pair's two barriers related by its measured gap, and were 0.45 eV off for electrons and 0.53 for holes (root mean square), with the largest misses on wide gaps. Their differences between two substrates under one metal beat predicting none, though for electrons only narrowly without the gaps of over 5 eV, but those between two metals on one substrate didn't: they were 0.44 eV off against 0.38, though 70% of those measured at 0.2 eV or more had the right sign. The works were compared with those of 62 pairs, mostly from liquid drops on ceramics or glass and then raised by 28% (the median by which the solid metals' calculated surface energies exceed their liquids' measured surface tensions), and were 0.76 J/m² too high on average, most of all on nitrides, SiC and diamond, and their differences were worse than predicting none (1.04 against 0.54 J/m²). The dipole is unchecked. Where two metals' barriers were calculated to differ by 0.65 eV or more, the measured difference was typically a third of that, so a ranking of metals is the calculation's, and may not hold in real contacts. The 25 electron barriers that were calculated at 0.6 eV or less, with 1.5 eV or more for holes, were 0.5 eV too low on average. About a fifth of the library was added after this comparison: most of its magnets, ordered alloys and semimetals, every crystal of over 24 atoms, and those with Pr, Nd or a noble gas. Eleven electron barriers with those metals, seven of them Cr's, were then 0.77 eV off, or 0.43 without Cr on BN, which was 2.2 eV too low. Three more were stopped unfinished.", "properties": {"electron barrier": {"bar": "missed, with an error in a change of substrate of 0.63 eV, against a bar of 0.40 and 1.31 for predicting no change", "least_change_taken_as_resolved": "0.65 eV"}, "hole barrier": {"bar": "missed, with an error in a change of substrate of 0.80 eV, against a bar of 0.40 and 1.71 for predicting no change", "least_change_taken_as_resolved": "0.8 eV"}}, "failed": {"a barrier's change between two metals on one substrate": "an error of 0.44 eV, against a bar of 0.40 and 0.38 for predicting no change", "work of separation": "an error in a change of 1.04 J/m², against a bar of 0.45 and 0.54 for predicting no change"}}, "known_limit": "Against measurements of liquid metals on crystals with a gap, this method's works of separation did worse than predicting no change. They are those of ideal, clean faces, and can be many times the measured ones, above all on diamond, SiC and nitrides.", "warnings": ["Spin–orbit coupling may close or invert HgCdTe₂'s gap, which these edges don't allow for, so they may be out by a few tenths of an eV.", "r²SCAN often makes a magnetic metal's moments too large, as it may Fe₄N's.", "Under this face, HgCdTe₂'s ordered cell has planes with unlike shares of Hg and Cd, where a random alloy's are alike. So its bare levels and the values belong to this ordering and ending, and needn't be the alloy's.", "HgCdTe₂ is a small ordered cell, which stands for a crystal whose mixed atoms are usually disordered. Its gap and band edges may differ from a random one's by a few tenths of an eV.", "Nothing tests how far the two crystals would react in time, or whether this interface could be grown. Other faces, endings or oxygen contents can give very different values."], "caution": "Some of these results are doubtful; see the notes after them.", "substrate": {"formula": "HgCdTe2", "space_group": "P-4m2", "lattice_lengths_A": [4.609, 4.609, 6.555], "face": "(100)", "cells_in_the_ending": 1, "outer_planes_before_relaxing": "HgTe, CdTe at 2.3 Å", "on_the_relaxed_bare_face": "each element's outermost atom lies at a depth of 0.0 Å for Te, 0.8 Å for Hg and 2.4 Å for Cd", "hse06_gap_eV": 0.43, "r2scan_rvv10_gap_without_spin_orbit_coupling_eV": 0.29, "spin_orbit_coupling_included": true, "bare_ionisation_energy_eV": 5.2, "bare_electron_affinity_eV": 4.77}, "film": {"formula": "Fe4N", "space_group": "Pm-3m", "lattice_lengths_A": [3.789, 3.789, 3.789], "face": "(110)", "cells_in_the_ending": 1, "outer_planes_before_relaxing": "Fe₂, Fe₂N at 1.3 Å, Fe₂ at 2.7 Å", "on_the_relaxed_bare_face": "each element's outermost atom lies at a depth of 0.0 Å for Fe and 1.1 Å for N", "note": "The lattice lengths are the unstrained crystal's, and the bare levels the strained film's.", "bare_work_function_eV": 3.99}, "fit": "3 cells of Fe₄N(110) on 2 of HgCdTe₂(100), with [1-11] along [001], in 60.4 Å² and 115 atoms; the film is strained by −0.1% and −0.7% in the plane and +0.4% along its normal", "values": {"electron_barrier_eV": -0.31, "hole_barrier_eV": 0.74, "work_of_separation_J_per_m2": 1.96, "shortest_distance_across_A": 2.59, "interface_dipole_eV": -0.47}, "standard_errors": {"electron_barrier_eV": 0.31, "hole_barrier_eV": 0.31, "interface_dipole_eV": 0.31}, "definitions": {"electron_barrier_eV": "The substrate's conduction edge less the Fermi level.", "hole_barrier_eV": "The Fermi level less the substrate's valence edge.", "work_of_separation_J_per_m2": "The energy to part the interface into two relaxed slabs, with the film still strained.", "shortest_distance_across_A": "The shortest distance between an atom of the substrate and one of the film.", "interface_dipole_eV": "How far joining raises the film's levels against the substrate's, from where a common vacuum level puts them.", "standard_errors": "Rough allowances for tied endings, a field in a slab, charge in r²SCAN's bands or a semimetal's gap on the k-mesh. They aren't statistical, and leave out the method's own error."}, "search": ["the learned potential PET-MAD, with D3's dispersion, relaxed 64 placings of 6 pairs of endings, and has a work of separation of 2.69 J/m² for this one", "HgCdTe₂ ends, before relaxing and in one cell of its face, in HgTe, CdTe at 2.3 Å", "Fe₄N ends, before relaxing and in one cell of its face, in Fe₂, Fe₂N at 1.3 Å, Fe₂ at 2.7 Å", "HgCdTe₂'s indices are on its ordered cell's axes, and its (100) is the (110) face of its parent zincblende", "the potential has no spin, and was given Cr in place of Fe", "in the search, magnetic Fe₄N kept its bulk's structure throughout"], "other_endings": ["in the same DFT with HgCdTe₂ ending in CdTe, HgTe at 2.3 Å, which ranks 0.16 J/m² behind: electron barrier −0.42 eV, hole barrier 0.86 eV, dipole −0.25 eV and work of separation 1.80 J/m², with a bare ionisation energy of 5.10 eV for HgCdTe₂ and Fe–Te nearest across (its joined cell's furthest atom, of Cd, moved 1.80 Å; less sure, for charge in r²SCAN's own bands, a negative barrier, a rearranged joined cell and the start of a reaction or of mixing)", "in the same DFT with Fe₄N ending in Fe, Fe₂N at 1.3 Å, Fe₂ at 2.7 Å (the cut goes through a plane of Fe₂, and leaves it partly filled, with Fe), which ranks 0.57 J/m² behind: electron barrier −0.24 eV, hole barrier 0.68 eV, dipole −0.80 eV and work of separation 1.70 J/m², with a bare work function of 3.72 eV for Fe₄N and Fe–Hg nearest across (its joined cell's furthest atom, of Hg, moved 2.17 Å; less sure, for charge in r²SCAN's own bands, a negative barrier, a rearranged joined cell and the start of a reaction or of mixing)"], "bonding": "shortest distance across 2.59 Å (Fe–Te, the film's atom first); contacts within 1.17 times their covalent radii and 0.7 Å of both atoms' shortest: Fe–Te 13.2 per nm² at 2.59–3.13 Å, Fe–Hg 16.5 per nm² at 2.67–3.00 Å", "magnetism": ["bulk Fe₄N is ferromagnetic, with 2.7 to 3.1 µB on Fe and 10.9 µB for each formula unit, which came lowest from 6 collinear starts in VASP's r²SCAN before it was relaxed, by 132 meV for each magnetic atom; longer and non-collinear orders weren't tried, and the real crystal's may differ", "in our DFT code's spheres, which differ from VASP's, its magnetic atoms nearest the interface have 2.6 to 2.9 µB on Fe, against 2.8 µB on Fe at the bare face; inside the slab they have 2.5 to 3.1 µB on Fe", "with spins started as in the bulk, the joined cell has 167.0 µB, and its parts 169.3"], "moments_of_the_structures_atoms_bohr_magnetons": [0.0, 0.0, 0.0, 0.0, 0.0, 0.0, 0.0, 0.0, 0.0, 0.0, 0.0, 0.0, -0.0, 0.0, 0.0, 0.0, -0.0, 0.01, -0.0, 0.0, 0.0, 0.0, 0.0, 0.0, 0.0, 0.0, 0.0, 0.0, 0.0, 0.0, 0.0, 0.0, 0.0, -0.0, -0.0, 0.0, 0.01, 0.0, -0.0, 0.09, 3.25, 2.56, 0.06, 2.53, 2.53, 3.1, 2.53, 0.1, 2.52, 2.52, 3.12, 2.49, 0.07, 2.51, 2.51, 3.11, 2.5, 0.07, 2.5, 2.5, 2.98, 2.53, 0.05, 2.87, 2.64, 3.25, 2.56, 0.06, 2.53, 2.53, 3.1, 2.53, 0.1, 2.52, 2.52, 3.12, 2.49, 0.07, 2.49, 2.5, 3.11, 2.47, 0.07, 2.53, 2.5, 2.99, 2.51, 0.07, 2.65, 2.87, 3.25, 2.56, 0.06, 2.53, 2.53, 3.1, 2.53, 0.09, 2.52, 2.52, 3.12, 2.49, 0.07, 2.5, 2.51, 3.11, 2.47, 0.07, 2.48, 2.58, 2.94, 2.53, 0.07, 2.78, 2.76], "structure": {"cell_A": [[0.0, 6.555, 0.0], [-9.218, 0.0, 0.0], [0.0, 0.0, 48.0]], "symbols": "Cd Te Hg Te Cd Te Hg Te Cd Te Hg Te Cd Te Hg Te Cd Te Hg Te Cd Te Hg Te Cd Te Hg Te Cd Te Hg Te Cd Te Hg Te Cd Te Hg Te Fe Fe N Fe Fe Fe Fe N Fe Fe Fe Fe N Fe Fe Fe Fe N Fe Fe Fe Fe N Fe Fe Fe Fe N Fe Fe Fe Fe N Fe Fe Fe Fe N Fe Fe Fe Fe N Fe Fe Fe Fe N Fe Fe Fe Fe N Fe Fe Fe Fe N Fe Fe Fe Fe N Fe Fe Fe Fe N Fe Fe Fe Fe N Fe Fe", "substrate_atoms": 40, "positions_from_the_learned_potential_A": [[-2.3, 2.85, 7.36], [-4.61, 1.51, 6.54], [-4.61, 0.12, 8.97], [-2.3, 4.98, 9.13], [-2.3, 3.28, 11.39], [-4.61, 1.65, 11.39], [-4.61, 0.0, 13.69], [-2.3, 4.91, 13.69], [-2.3, 3.28, 16.0], [-4.61, 1.65, 16.0], [-4.61, 0.0, 18.3], [-2.3, 4.91, 18.3], [-2.3, 3.28, 20.61], [-4.61, 1.65, 20.61], [-4.61, 0.0, 22.91], [-2.3, 4.91, 22.91], [-2.27, 3.22, 25.12], [-4.57, 1.59, 25.29], [-5.11, 0.6, 27.87], [-2.21, 4.58, 27.84], [-6.91, 2.85, 7.36], [-9.21, 1.51, 6.54], [-9.22, 0.12, 8.97], [-6.91, 4.98, 9.13], [-6.91, 3.28, 11.39], [0.0, 1.65, 11.39], [0.0, 0.0, 13.69], [-6.91, 4.91, 13.69], [-6.91, 3.28, 16.0], [0.0, 1.65, 16.0], [0.0, 0.0, 18.3], [-6.91, 4.91, 18.3], [-6.91, 3.28, 20.61], [0.0, 1.65, 20.61], [0.0, 0.0, 22.91], [-6.91, 4.91, 22.91], [-6.85, 3.24, 25.12], [-9.18, 1.62, 25.24], [-0.46, 0.65, 27.83], [-6.83, 4.55, 27.77], [-8.25, 2.62, 41.46], [-0.57, 0.44, 41.46], [-2.11, 1.53, 41.46], [-9.02, 4.81, 40.11], [-1.34, 2.62, 40.11], [-0.57, 0.44, 38.77], [-8.25, 2.62, 38.77], [-0.57, 3.71, 38.77], [-1.34, 2.62, 37.42], [-9.02, 4.81, 37.42], [-8.25, 2.62, 36.07], [-0.57, 0.44, 36.07], [-2.11, 1.53, 36.07], [-9.02, 4.81, 34.73], [-1.34, 2.62, 34.73], [-0.57, 0.44, 33.38], [-8.25, 2.62, 33.38], [-0.57, 3.71, 33.38], [-1.34, 2.62, 32.04], [-9.02, 4.81, 32.04], [-8.25, 2.62, 30.69], [-0.57, 0.44, 30.69], [-2.11, 1.53, 30.69], [-9.02, 4.81, 29.34], [-1.34, 2.62, 29.34], [-2.11, 4.81, 41.46], [-3.64, 2.62, 41.46], [-5.18, 3.71, 41.46], [-2.88, 0.44, 40.11], [-4.41, 4.81, 40.11], [-3.64, 2.62, 38.77], [-2.11, 4.81, 38.77], [-3.64, 5.9, 38.77], [-4.41, 4.81, 37.42], [-2.88, 0.44, 37.42], [-2.11, 4.81, 36.07], [-3.64, 2.62, 36.07], [-5.18, 3.71, 36.07], [-2.88, 0.44, 34.73], [-4.41, 4.81, 34.73], [-3.64, 2.62, 33.38], [-2.11, 4.81, 33.38], [-3.64, 5.9, 33.38], [-4.41, 4.81, 32.04], [-2.88, 0.44, 32.04], [-2.11, 4.81, 30.69], [-3.64, 2.62, 30.69], [-5.18, 3.71, 30.69], [-2.88, 0.44, 29.34], [-4.41, 4.81, 29.34], [-5.18, 0.44, 41.46], [-6.72, 4.81, 41.46], [-8.25, 5.9, 41.46], [-5.95, 2.62, 40.11], [-7.49, 0.44, 40.11], [-6.72, 4.81, 38.77], [-5.18, 0.44, 38.77], [-6.72, 1.53, 38.77], [-7.49, 0.44, 37.42], [-5.95, 2.62, 37.42], [-5.18, 0.44, 36.07], [-6.72, 4.81, 36.07], [-8.25, 5.9, 36.07], [-5.95, 2.62, 34.73], [-7.49, 0.44, 34.73], [-6.72, 4.81, 33.38], [-5.18, 0.44, 33.38], [-6.72, 1.53, 33.38], [-7.49, 0.44, 32.04], [-5.95, 2.62, 32.04], [-5.18, 0.44, 30.69], [-6.72, 4.81, 30.69], [-8.25, 5.9, 30.69], [-5.95, 2.62, 29.34], [-7.49, 0.44, 29.34]], "relaxed_positions_A": [[-2.3, 2.85, 7.36], [-4.61, 1.51, 6.54], [-4.61, 0.12, 8.97], [-2.3, 4.98, 9.13], [-2.3, 3.28, 11.39], [-4.61, 1.65, 11.39], [-4.61, 0.0, 13.69], [-2.3, 4.91, 13.69], [-2.3, 3.28, 16.0], [-4.61, 1.65, 16.0], [-4.61, 0.0, 18.3], [-2.3, 4.91, 18.3], [-2.3, 3.28, 20.61], [-4.61, 1.65, 20.61], [-4.61, 0.0, 22.91], [-2.3, 4.91, 22.91], [-2.35, 3.1, 25.04], [-4.66, 1.58, 25.3], [-4.78, 1.03, 28.13], [-2.08, 4.8, 27.47], [-6.91, 2.85, 7.36], [-9.21, 1.51, 6.54], [-9.22, 0.12, 8.97], [-6.91, 4.98, 9.13], [-6.91, 3.28, 11.39], [0.0, 1.65, 11.39], [0.0, 0.0, 13.69], [-6.91, 4.91, 13.69], [-6.91, 3.28, 16.0], [0.0, 1.65, 16.0], [0.0, 0.0, 18.3], [-6.91, 4.91, 18.3], [-6.91, 3.28, 20.61], [0.0, 1.65, 20.61], [0.0, 0.0, 22.91], [-6.91, 4.91, 22.91], [-6.94, 3.26, 25.18], [-9.22, 1.59, 25.28], [0.3, 1.78, 28.1], [-6.81, 4.92, 27.52], [-8.3, 2.52, 41.37], [-0.62, 0.34, 41.37], [-2.16, 1.43, 41.37], [-9.07, 4.71, 40.02], [-1.39, 2.52, 40.02], [-0.62, 0.34, 38.67], [-8.3, 2.52, 38.67], [-0.62, 3.62, 38.67], [-1.39, 2.52, 37.33], [-9.07, 4.71, 37.33], [-8.3, 2.52, 35.98], [-0.62, 0.34, 35.98], [-2.16, 1.43, 35.98], [-9.07, 4.71, 34.64], [-1.39, 2.52, 34.64], [-0.63, 0.35, 33.3], [-8.29, 2.52, 33.29], [-0.61, 3.61, 33.29], [-1.42, 2.56, 31.93], [-9.06, 4.75, 31.97], [-8.36, 2.63, 30.66], [-0.5, 0.46, 30.67], [-2.12, 1.47, 30.52], [-9.18, 4.62, 29.32], [-1.81, 2.97, 29.29], [-2.16, 4.71, 41.37], [-3.69, 2.52, 41.37], [-5.23, 3.62, 41.37], [-2.93, 0.34, 40.02], [-4.46, 4.71, 40.02], [-3.69, 2.52, 38.67], [-2.16, 4.71, 38.67], [-3.69, 5.8, 38.67], [-4.46, 4.71, 37.33], [-2.93, 0.34, 37.33], [-2.16, 4.71, 35.98], [-3.69, 2.52, 35.98], [-5.23, 3.62, 35.98], [-2.93, 0.34, 34.64], [-4.46, 4.71, 34.64], [-3.72, 2.49, 33.28], [-2.15, 4.7, 33.36], [-3.68, 5.8, 33.29], [-4.43, 4.59, 31.98], [-2.85, 0.38, 31.97], [-2.14, 4.77, 30.82], [-3.78, 2.42, 30.6], [-5.23, 3.61, 30.5], [-2.53, 0.02, 29.29], [-4.21, 4.76, 29.25], [-5.23, 0.34, 41.37], [-6.77, 4.71, 41.37], [-8.3, 5.8, 41.37], [-6.0, 2.52, 40.02], [-7.53, 0.34, 40.02], [-6.77, 4.71, 38.67], [-5.23, 0.34, 38.67], [-6.77, 1.43, 38.67], [-7.53, 0.34, 37.33], [-6.0, 2.52, 37.33], [-5.23, 0.34, 35.98], [-6.77, 4.71, 35.98], [-8.3, 5.8, 35.98], [-6.0, 2.52, 34.64], [-7.53, 0.34, 34.64], [-6.74, 4.67, 33.33], [-5.24, 0.3, 33.33], [-6.75, 1.43, 33.29], [-7.55, 0.3, 32.0], [-6.03, 2.43, 31.8], [-5.01, 0.21, 30.73], [-6.69, 4.79, 30.75], [-8.26, 5.81, 30.56], [-6.51, 2.89, 29.17], [-7.08, 0.55, 29.6]], "largest_force_eV_per_A": 0.038}, "notes_on_the_results": {"warnings": ["The Fermi level has reached r²SCAN's own conduction band, whose carriers hold it back, so the barriers are less sure. The edges are read just behind the relaxed atoms.", "A negative barrier's size isn't reliable, since the edges were corrected after the charge had settled, and the k-mesh misses the band's extremum. It means that there is little or no barrier, and that the other is about the gap.", "The joined cell has rearranged, moving an atom of Hg in HgCdTe₂ by 1.9 Å, and another search could end elsewhere.", "The crystals have begun to react or mix, and the values include that. These atoms have lost at least half of their shortest bonds to their own crystal, and are bonded to the other: 1 Te of HgCdTe₂ (from Hg to Fe) and 1 Hg of HgCdTe₂ (from Te to Fe)."]}, "run_times": ["structure search with the learned potential PET-MAD and D3 (115 atoms): 376 s on 16 vCPUs (AMD EPYC).", "r²SCAN+rVV10 potentials and edges of a bulk crystal in our DFT code (4 atoms): 4 s on 16 vCPUs (AMD EPYC).", "HSE06 band edges of a bulk crystal in our DFT code (4 atoms): 8 s on 16 vCPUs (AMD EPYC).", "r²SCAN+rVV10 relaxation of a slab in our DFT code, 11 runs (40 to 115 atoms): 54 to 3,923 s each on 16 vCPUs (AMD EPYC, Intel Xeon).", "r²SCAN+rVV10 single point of a slab in our DFT code, 3 runs (115 atoms): 435 to 468 s each on 60 vCPUs (AMD EPYC).", "r²SCAN+rVV10 single point of a slab in our DFT code, 4 runs (40 to 75 atoms): 67 to 371 s each on 16 vCPUs (AMD EPYC)."]}